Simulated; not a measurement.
{"material": "C2/m As₂Te₃(100) on Pm-3m Sr₃BiN(110)", "family": "junctions of semiconductors and insulators", "design": {"substrate": "Sr3BiN", "film": "As2Te3", "fit": 1}, "method": "One abrupt interface between two stoichiometric slabs in vacuum, at 0 K, with the film strained to the substrate. Indices are on the axes of each space group's standard setting. Each crystal was relaxed beforehand in r²SCAN+rVV10 in VASP. The learned potential PET-MAD ranked its faces and endings, and with D3 chose the arrangement, and but for magnetic metals and some other magnets set the film's thinning and inner displacements and each slab's far face, which DFT holds as they are. r²SCAN+rVV10 in our DFT code (PAW, 480 eV, dipole correction) relaxed up to 6 Å on each side of the interface, and the same atoms of each slab alone, for up to three pairs of endings. The values are those of the pair with the highest work of separation less the cost of its two cuts, which is the potential's less what the bare slabs gain in DFT. Band edges are those of the unstrained bulk crystals in HSE06, plus any spin–orbit shift, lined up by the atoms' potentials in each slab's middle, and followed to the interface along any field there. The spin–orbit shifts of Sr₃BiN and As₂Te₃ are HSE06's own, on that build. They're how far the whole zone's edges move, against the mean potential, when the coupling is turned on.", "check_against_measurements": {"summary": "The valence offsets were compared with published measurements on 103 pairs, whatever face was measured, and the conduction offsets on 40, many of them derived from measured gaps. They were 0.91 and 0.93 eV off (root mean square). Half of the valence offsets were within 0.38 eV, but 19 missed by over 1 eV, and the worst by 3.9 eV. Sorted afterwards, those with a face that is said to be made neutral by a partly filled plane, or with a warning of a field, did no better than predicting no change, and those with a gap of over 6 eV were about 1.2 eV off. The work and the dipole are unchecked. About a fifth of the library was added after this comparison: most of its magnets, ordered alloys and semimetals, every crystal of over 24 atoms, and those with Pr, Nd or a noble gas.", "properties": {"valence offset": {"bar": "missed, with a mean error in a change of 0.92 eV, against a bar of 0.35 and 1.76 for predicting no change", "least_change_taken_as_resolved": "0.95 eV"}, "conduction offset": {"bar": "missed, with a mean error in a change of 0.70 eV, against a bar of 0.35 and 1.42 for predicting no change", "least_change_taken_as_resolved": "0.95 eV"}}}, "known_limit": "Our DFT code often warns that a k-mesh, which is shifted off Γ, lacks the crystal's symmetry. For 107 bulk crystals with that warning, the HSE06 gaps were within 0.1 eV of VASP's. Its effect on the slabs is untested.", "warnings": ["Nothing tests how far the two crystals would react in time, or whether this interface could be grown. Other faces, endings or oxygen contents can give very different values."], "caution": "Some of these results are doubtful; see the notes after them.", "substrate": {"formula": "Sr3BiN", "space_group": "Pm-3m", "lattice_lengths_A": [5.209, 5.209, 5.209], "face": "(110)", "cells_in_the_ending": 1, "outer_planes_before_relaxing": "Sr, SrBiN at 1.8 Å (the cut goes through a plane of Sr₂, and leaves it partly filled, with Sr)", "on_the_relaxed_bare_face": "each element's outermost atom lies at a depth of 0.0 Å for Sr, 1.4 Å for N and 1.5 Å for Bi", "hse06_gap_eV": 0.58, "r2scan_rvv10_gap_without_spin_orbit_coupling_eV": 0.55, "spin_orbit_coupling_included": true, "bare_ionisation_energy_eV": 1.74, "bare_electron_affinity_eV": 1.17}, "film": {"formula": "As2Te3", "space_group": "C2/m", "lattice_lengths_A": [14.653, 4.022, 10.022], "face": "(100)", "cells_in_the_ending": 1, "outer_planes_before_relaxing": "Te, AsTe at 1.3 Å, AsTe at 2.6 Å", "on_the_relaxed_bare_face": "each element's outermost atom lies at a depth of 0.0 Å for Te and 1.2 Å for As", "note": "The lattice lengths are the unstrained crystal's, and the bare levels the strained film's.", "hse06_gap_eV": 0.58, "r2scan_rvv10_gap_without_spin_orbit_coupling_eV": 0.57, "spin_orbit_coupling_included": true, "bare_ionisation_energy_eV": 4.76, "bare_electron_affinity_eV": 4.18}, "fit": "4 cells of As₂Te₃(100) on 4 of Sr₃BiN(110), with [01-1] along [001], in 153.5 Å² and 280 atoms; the film is strained by −0.2% and −4.6% in the plane and +2.3% along its normal", "values": {"valence_offset_eV": null, "conduction_offset_eV": null, "work_of_separation_J_per_m2": 0.59, "shortest_distance_across_A": 3.15, "interface_dipole_eV": null, "alignment": null}, "standard_errors": {"valence_offset_eV": null, "conduction_offset_eV": null, "interface_dipole_eV": null}, "definitions": {"valence_offset_eV": "The film's valence edge less the substrate's.", "conduction_offset_eV": "The film's conduction edge less the substrate's.", "work_of_separation_J_per_m2": "The energy to part the interface into two relaxed slabs, with the film still strained.", "shortest_distance_across_A": "The shortest distance between an atom of the substrate and one of the film.", "interface_dipole_eV": "How far joining raises the film's levels against the substrate's, from where a common vacuum level puts them.", "standard_errors": "Rough allowances for tied endings, a field in a slab, charge in r²SCAN's bands or a semimetal's gap on the k-mesh. They aren't statistical, and leave out the method's own error."}, "search": ["the learned potential PET-MAD, with D3's dispersion, relaxed 32 placings, and has a work of separation of 0.66 J/m² for this one", "Sr₃BiN ends, before relaxing and in one cell of its face, in Sr, SrBiN at 1.8 Å (the cut goes through a plane of Sr₂, and leaves it partly filled, with Sr)", "As₂Te₃ ends, before relaxing and in one cell of its face, in Te, AsTe at 1.3 Å, AsTe at 2.6 Å"], "other_endings": [], "bonding": "shortest distance across 3.15 Å (Te–Sr, the film's atom first); contacts within 1.17 times their covalent radii and 0.7 Å of both atoms' shortest: Te–Sr 8.5 per nm² at 3.15–3.77 Å, As–Sr 1.3 per nm² at 3.42–3.44 Å", "structure": {"cell_A": [[-10.418, 0.0, 0.0], [-5.209, -14.734, 0.0], [0.0, 0.0, 67.2]], "symbols": "Sr Sr Bi N Sr Sr Sr Bi N Sr Sr Sr Bi N Sr Sr Sr Bi N Sr Sr Sr Bi N Sr Sr Sr Bi N Sr Sr Sr Bi N Sr Sr Sr Bi N Sr Sr Sr Bi N Sr Sr Sr Bi N Sr Sr Sr Bi N Sr Sr Sr Bi N Sr Sr Sr Bi N Sr Sr Sr Bi N Sr Sr Sr Bi N Sr Sr Sr Bi N Sr Sr Sr Bi N Sr Sr Sr Bi N Sr Sr Sr Bi N Sr Sr Sr Bi N Sr Sr Sr Bi N Sr Sr Sr Bi N Sr Sr Sr Bi N Sr Sr Sr Bi N Sr Te As Te As Te Te As Te As Te Te As Te As Te Te As Te As Te Te As Te As Te Te As Te As Te Te As Te As Te Te As Te As Te Te As Te As Te Te As Te As Te Te As Te As Te Te As Te As Te Te As Te As Te Te As Te As Te Te As Te As Te Te As Te As Te Te As Te As Te Te As Te As Te Te As Te As Te Te As Te As Te Te As Te As Te Te As Te As Te Te As Te As Te Te As Te As Te Te As Te As Te Te As Te As Te Te As Te As Te Te As Te As Te Te As Te As Te Te As Te As Te Te As Te As Te Te As Te As Te", "substrate_atoms": 120, "positions_from_the_learned_potential_A": [[-7.81, -5.27, 7.65], [-10.42, -7.59, 8.98], [-10.42, -3.79, 9.18], [-7.82, -7.15, 9.05], [-7.81, -1.97, 10.71], [-7.81, -5.65, 11.06], [-10.42, -3.68, 12.74], [-10.42, -7.37, 12.74], [-7.81, -3.68, 12.74], [-7.81, -5.53, 14.58], [-7.81, -1.84, 14.58], [-10.42, -7.37, 16.42], [-10.42, -3.68, 16.42], [-7.81, -7.37, 16.42], [-7.81, -1.84, 18.26], [-7.81, -5.53, 18.26], [-10.42, -3.68, 20.11], [-10.42, -7.37, 20.11], [-7.81, -3.68, 20.11], [-7.81, -5.53, 21.95], [-7.81, -1.84, 21.95], [-10.4, -7.31, 23.82], [-10.43, -3.73, 23.73], [-7.8, -7.37, 23.7], [-7.7, -1.98, 25.55], [-7.76, -5.63, 25.89], [-10.48, -3.83, 27.46], [-10.34, -7.49, 27.28], [-7.78, -3.52, 27.49], [-7.91, -1.77, 29.13], [-2.6, -5.27, 7.65], [-5.21, -7.59, 8.98], [-5.21, -3.79, 9.18], [-2.61, -7.15, 9.05], [-2.6, -1.97, 10.71], [-2.6, -5.65, 11.06], [-5.21, -3.68, 12.74], [-5.21, -7.37, 12.74], [-2.6, -3.68, 12.74], [-2.6, -5.53, 14.58], [-2.6, -1.84, 14.58], [-5.21, -7.37, 16.42], [-5.21, -3.68, 16.42], [-2.6, -7.37, 16.42], [-2.6, -1.84, 18.26], [-2.6, -5.53, 18.26], [-5.21, -3.68, 20.11], [-5.21, -7.37, 20.11], [-2.6, -3.68, 20.11], [-2.6, -5.53, 21.95], [-2.6, -1.84, 21.95], [-5.21, -7.36, 23.78], [-5.23, -3.76, 23.67], [-13.02, -7.36, 23.71], [-2.76, -1.99, 25.44], [-2.66, -5.64, 25.86], [-5.2, -4.06, 27.98], [-5.19, -7.55, 27.23], [-2.74, -3.47, 27.38], [-2.81, -1.41, 28.85], [-7.81, -12.64, 7.65], [-5.21, -0.22, 8.98], [-10.42, -11.16, 9.18], [-7.82, -14.52, 9.05], [-7.81, -9.34, 10.71], [-7.81, -13.02, 11.06], [-10.42, -11.05, 12.74], [-5.21, 0.0, 12.74], [-7.81, -11.05, 12.74], [-7.81, -12.89, 14.58], [-7.81, -9.21, 14.58], [-5.21, 0.0, 16.42], [-10.42, -11.05, 16.42], [-2.6, 0.0, 16.42], [-7.81, -9.21, 18.26], [-7.81, -12.89, 18.26], [-10.42, -11.05, 20.11], [-5.21, 0.0, 20.11], [-7.81, -11.05, 20.11], [-7.81, -12.89, 21.95], [-7.81, -9.21, 21.95], [-10.43, -14.67, 23.76], [-10.41, -11.1, 23.7], [-7.83, -14.73, 23.69], [-7.82, -9.34, 25.52], [-7.79, -13.0, 25.81], [-10.37, -11.36, 27.68], [-5.32, -0.09, 27.24], [-7.79, -10.92, 27.42], [-7.69, -9.08, 29.06], [-13.02, -12.64, 7.65], [-10.42, -0.22, 8.98], [-5.21, -11.16, 9.18], [-13.03, -14.52, 9.05], [-13.02, -9.34, 10.71], [-13.02, -13.02, 11.06], [-5.21, -11.05, 12.74], [0.0, 0.0, 12.74], [-13.02, -11.05, 12.74], [-13.02, -12.89, 14.58], [-13.02, -9.21, 14.58], [0.0, 0.0, 16.42], [-5.21, -11.05, 16.42], [-7.81, 0.0, 16.42], [-13.02, -9.21, 18.26], [-13.02, -12.89, 18.26], [-5.21, -11.05, 20.11], [0.0, 0.0, 20.11], [-13.02, -11.05, 20.11], [-13.02, -12.89, 21.95], [-13.02, -9.21, 21.95], [-10.41, -0.02, 23.75], [-5.2, -11.12, 23.72], [-7.82, -0.0, 23.69], [-12.96, -9.35, 25.48], [-13.03, -13.01, 25.81], [-5.14, -11.31, 27.61], [-10.44, -0.24, 27.12], [-12.92, -10.91, 27.37], [-12.85, -8.94, 28.94], [-11.46, -7.15, 59.55], [-3.05, -8.52, 58.37], [-7.72, -6.48, 58.05], [-10.01, -7.77, 56.96], [-4.38, -5.8, 56.55], [-11.11, -5.22, 55.99], [-8.06, -10.66, 55.54], [-9.03, -8.23, 54.45], [-3.27, -6.25, 54.21], [-5.25, -7.64, 52.98], [-10.41, -5.46, 51.95], [-12.4, -6.85, 50.72], [-7.96, -8.53, 50.52], [-8.9, -6.12, 49.43], [-3.22, -4.19, 49.1], [-11.27, -7.26, 48.37], [-6.89, -9.02, 48.03], [-7.82, -6.61, 46.93], [-2.08, -4.63, 46.74], [-4.06, -6.02, 45.51], [-10.53, -7.52, 44.47], [-12.52, -8.91, 43.25], [-6.77, -6.91, 43.04], [-9.02, -8.18, 41.95], [-3.33, -6.25, 41.62], [-10.08, -5.64, 40.89], [-5.7, -7.4, 40.56], [-7.93, -8.67, 39.46], [-12.61, -6.69, 39.27], [-4.17, -8.08, 38.03], [-9.34, -5.89, 37.0], [-11.37, -7.24, 35.93], [-6.99, -8.94, 35.68], [-7.76, -6.56, 34.57], [-2.21, -4.69, 34.01], [-10.27, -7.77, 33.46], [-4.62, -5.76, 32.75], [-6.92, -7.07, 31.92], [-11.57, -5.45, 31.69], [-3.35, -6.03, 30.3], [-10.15, -3.47, 59.55], [-1.74, -4.84, 58.37], [-6.42, -2.8, 58.05], [-8.7, -4.08, 56.96], [-3.08, -2.11, 56.55], [-9.8, -1.54, 55.99], [-6.76, -6.98, 55.54], [-7.73, -4.54, 54.45], [-1.97, -2.57, 54.21], [-3.95, -3.96, 52.98], [-9.11, -1.77, 51.95], [-11.1, -3.16, 50.72], [-6.66, -4.85, 50.52], [-7.6, -2.44, 49.43], [-1.92, -0.51, 49.1], [-9.97, -3.58, 48.37], [-5.59, -5.34, 48.03], [-6.52, -2.93, 46.93], [-0.78, -0.94, 46.74], [-2.76, -2.33, 45.51], [-9.22, -3.83, 44.47], [-11.21, -5.22, 43.25], [-5.47, -3.23, 43.04], [-7.71, -4.5, 41.95], [-2.03, -2.56, 41.62], [-8.78, -1.96, 40.89], [-4.4, -3.72, 40.56], [-6.63, -4.99, 39.46], [-11.31, -3.0, 39.27], [-2.87, -4.39, 38.03], [-8.03, -2.21, 37.0], [-10.12, -3.57, 35.83], [-5.69, -5.23, 35.49], [-6.68, -2.82, 34.4], [-0.97, -0.94, 34.25], [-9.01, -4.02, 33.45], [-3.29, -2.09, 33.03], [-5.66, -3.24, 31.76], [-9.86, -1.44, 32.12], [-11.22, -3.09, 30.53], [-14.06, -14.52, 59.55], [-0.44, -1.15, 58.37], [-10.32, -13.85, 58.05], [-7.4, -0.4, 56.96], [-6.99, -13.16, 56.55], [-13.71, -12.59, 55.99], [-5.46, -3.29, 55.54], [-6.42, -0.86, 54.45], [-5.88, -13.62, 54.21], [-2.64, -0.28, 52.98], [-13.02, -12.82, 51.95], [-15.01, -14.22, 50.72], [-5.36, -1.17, 50.52], [-11.51, -13.49, 49.43], [-5.82, -11.56, 49.1], [-13.88, -14.63, 48.37], [-4.28, -1.66, 48.03], [-10.43, -13.98, 46.93], [-4.69, -11.99, 46.74], [-6.66, -13.39, 45.51], [-7.92, -0.15, 44.47], [-9.91, -1.54, 43.25], [-9.38, -14.28, 43.04], [-6.41, -0.82, 41.95], [-5.94, -13.62, 41.62], [-12.69, -13.01, 40.89], [-3.09, -0.03, 40.56], [-5.33, -1.31, 39.46], [-15.22, -14.05, 39.27], [-1.57, -0.71, 38.03], [-11.94, -13.26, 37.0], [-14.02, -14.59, 35.9], [-4.25, -1.75, 35.47], [-10.42, -13.87, 34.58], [-4.85, -11.94, 34.22], [-7.61, -0.21, 33.54], [-7.19, -13.2, 33.06], [-9.45, -14.4, 31.97], [-14.18, -12.41, 31.86], [-5.61, -13.94, 30.64], [-12.76, -10.84, 59.55], [-4.35, -12.2, 58.37], [-9.02, -10.16, 58.05], [-11.31, -11.45, 56.96], [-5.69, -9.48, 56.55], [-12.41, -8.9, 55.99], [-9.37, -14.34, 55.54], [-10.33, -11.91, 54.45], [-4.58, -9.93, 54.21], [-6.55, -11.33, 52.98], [-11.72, -9.14, 51.95], [-13.71, -10.53, 50.72], [-9.27, -12.22, 50.52], [-10.2, -9.81, 49.43], [-4.52, -7.87, 49.1], [-12.57, -10.95, 48.37], [-8.19, -12.71, 48.03], [-9.12, -10.3, 46.93], [-3.39, -8.31, 46.74], [-5.36, -9.7, 45.51], [-11.83, -11.2, 44.47], [-13.82, -12.59, 43.25], [-8.08, -10.59, 43.04], [-10.32, -11.87, 41.95], [-4.64, -9.93, 41.62], [-11.38, -9.32, 40.89], [-7.0, -11.08, 40.56], [-9.24, -12.36, 39.46], [-13.92, -10.37, 39.27], [-5.47, -11.76, 38.03], [-10.64, -9.58, 37.0], [-12.71, -10.93, 35.88], [-8.22, -12.65, 35.63], [-9.21, -10.24, 34.52], [-3.67, -8.16, 34.09], [-11.56, -11.46, 33.5], [-5.96, -9.47, 33.12], [-8.3, -10.81, 31.97], [-12.37, -8.93, 32.33], [-4.73, -10.21, 30.68]], "relaxed_positions_A": [[-7.81, -5.27, 7.65], [-10.42, -7.59, 8.98], [-10.42, -3.79, 9.18], [-7.82, -7.15, 9.05], [-7.81, -1.97, 10.71], [-7.81, -5.65, 11.06], [-10.42, -3.68, 12.74], [-10.42, -7.37, 12.74], [-7.81, -3.68, 12.74], [-7.81, -5.53, 14.58], [-7.81, -1.84, 14.58], [-10.42, -7.37, 16.42], [-10.42, -3.68, 16.42], [-7.81, -7.37, 16.42], [-7.81, -1.84, 18.26], [-7.81, -5.53, 18.26], [-10.42, -3.68, 20.11], [-10.42, -7.37, 20.11], [-7.81, -3.68, 20.11], [-7.81, -5.53, 21.95], [-7.81, -1.84, 21.95], [-10.4, -7.35, 23.8], [-10.41, -3.72, 23.73], [-7.8, -7.37, 23.72], [-7.75, -1.95, 25.53], [-7.78, -5.65, 25.82], [-10.42, -3.87, 27.5], [-10.32, -7.5, 27.29], [-7.77, -3.55, 27.39], [-7.82, -1.86, 29.13], [-2.6, -5.27, 7.65], [-5.21, -7.59, 8.98], [-5.21, -3.79, 9.18], [-2.61, -7.15, 9.05], [-2.6, -1.97, 10.71], [-2.6, -5.65, 11.06], [-5.21, -3.68, 12.74], [-5.21, -7.37, 12.74], [-2.6, -3.68, 12.74], [-2.6, -5.53, 14.58], [-2.6, -1.84, 14.58], [-5.21, -7.37, 16.42], [-5.21, -3.68, 16.42], [-2.6, -7.37, 16.42], [-2.6, -1.84, 18.26], [-2.6, -5.53, 18.26], [-5.21, -3.68, 20.11], [-5.21, -7.37, 20.11], [-2.6, -3.68, 20.11], [-2.6, -5.53, 21.95], [-2.6, -1.84, 21.95], [-5.2, -7.36, 23.77], [-5.21, -3.73, 23.72], [-13.01, -7.37, 23.73], [-2.64, -1.94, 25.49], [-2.6, -5.65, 25.8], [-5.19, -3.96, 27.63], [-5.19, -7.54, 27.21], [-2.63, -3.52, 27.32], [-2.68, -1.72, 29.03], [-7.81, -12.64, 7.65], [-5.21, -0.22, 8.98], [-10.42, -11.16, 9.18], [-7.82, -14.52, 9.05], [-7.81, -9.34, 10.71], [-7.81, -13.02, 11.06], [-10.42, -11.05, 12.74], [-5.21, 0.0, 12.74], [-7.81, -11.05, 12.74], [-7.81, -12.89, 14.58], [-7.81, -9.21, 14.58], [-5.21, 0.0, 16.42], [-10.42, -11.05, 16.42], [-2.6, 0.0, 16.42], [-7.81, -9.21, 18.26], [-7.81, -12.89, 18.26], [-10.42, -11.05, 20.11], [-5.21, 0.0, 20.11], [-7.81, -11.05, 20.11], [-7.81, -12.89, 21.95], [-7.81, -9.21, 21.95], [-10.41, -14.7, 23.81], [-10.4, -11.1, 23.74], [-7.81, -14.72, 23.74], [-7.81, -9.34, 25.53], [-7.78, -13.01, 25.86], [-10.37, -11.34, 27.68], [-5.23, -0.19, 27.33], [-7.79, -10.9, 27.44], [-7.72, -9.03, 29.07], [-13.02, -12.64, 7.65], [-10.42, -0.22, 8.98], [-5.21, -11.16, 9.18], [-13.03, -14.52, 9.05], [-13.02, -9.34, 10.71], [-13.02, -13.02, 11.06], [-5.21, -11.05, 12.74], [0.0, 0.0, 12.74], [-13.02, -11.05, 12.74], [-13.02, -12.89, 14.58], [-13.02, -9.21, 14.58], [0.0, 0.0, 16.42], [-5.21, -11.05, 16.42], [-7.81, 0.0, 16.42], [-13.02, -9.21, 18.26], [-13.02, -12.89, 18.26], [-5.21, -11.05, 20.11], [0.0, 0.0, 20.11], [-13.02, -11.05, 20.11], [-13.02, -12.89, 21.95], [-13.02, -9.21, 21.95], [-10.41, 0.02, 23.79], [-5.2, -11.1, 23.74], [-7.8, 0.01, 23.74], [-12.97, -9.35, 25.48], [-13.0, -13.02, 25.86], [-5.13, -11.24, 27.64], [-10.4, -0.2, 27.25], [-12.92, -10.88, 27.39], [-12.85, -8.88, 28.91], [-11.47, -7.27, 59.78], [-3.06, -8.64, 58.6], [-7.73, -6.6, 58.29], [-10.02, -7.88, 57.2], [-4.39, -5.91, 56.79], [-11.12, -5.34, 56.22], [-8.07, -10.77, 55.77], [-9.04, -8.34, 54.68], [-3.28, -6.36, 54.44], [-5.26, -7.76, 53.21], [-10.42, -5.57, 52.18], [-12.41, -6.96, 50.95], [-7.97, -8.65, 50.75], [-8.91, -6.24, 49.66], [-3.23, -4.3, 49.33], [-11.28, -7.38, 48.6], [-6.9, -9.14, 48.26], [-7.83, -6.73, 47.17], [-2.09, -4.74, 46.97], [-4.07, -6.13, 45.74], [-10.54, -7.63, 44.71], [-12.53, -9.02, 43.48], [-6.78, -7.02, 43.28], [-9.03, -8.3, 42.19], [-3.34, -6.36, 41.86], [-10.09, -5.75, 41.13], [-5.71, -7.51, 40.79], [-7.94, -8.79, 39.69], [-12.62, -6.8, 39.5], [-4.18, -8.19, 38.27], [-9.35, -6.01, 37.24], [-11.38, -7.36, 36.11], [-6.89, -9.01, 35.86], [-7.73, -6.51, 34.8], [-2.18, -4.7, 33.94], [-10.17, -7.8, 33.76], [-4.74, -5.71, 32.82], [-7.01, -7.04, 32.14], [-11.88, -5.81, 31.62], [-3.7, -5.9, 30.18], [-10.17, -3.58, 59.78], [-1.75, -4.95, 58.6], [-6.43, -2.91, 58.29], [-8.71, -4.2, 57.2], [-3.09, -2.23, 56.79], [-9.81, -1.65, 56.22], [-6.77, -7.09, 55.77], [-7.74, -4.66, 54.68], [-1.98, -2.68, 54.44], [-3.96, -4.07, 53.21], [-9.12, -1.89, 52.18], [-11.11, -3.28, 50.95], [-6.67, -4.97, 50.75], [-7.61, -2.56, 49.66], [-1.93, -0.62, 49.33], [-9.98, -3.7, 48.6], [-5.6, -5.46, 48.26], [-6.53, -3.04, 47.17], [-0.79, -1.06, 46.97], [-2.77, -2.45, 45.74], [-9.23, -3.95, 44.71], [-11.22, -5.34, 43.48], [-5.48, -3.34, 43.28], [-7.72, -4.62, 42.19], [-2.04, -2.68, 41.86], [-8.79, -2.07, 41.13], [-4.41, -3.83, 40.79], [-6.64, -5.1, 39.69], [-11.32, -3.12, 39.5], [-2.88, -4.51, 38.27], [-8.05, -2.32, 37.24], [-10.07, -3.69, 36.08], [-5.56, -5.26, 35.6], [-6.66, -2.89, 34.52], [-0.83, -0.86, 33.84], [-8.98, -4.11, 33.75], [-3.1, -2.15, 33.01], [-5.77, -3.29, 31.96], [-10.03, -0.74, 31.49], [-10.69, -3.09, 30.67], [-14.07, -14.63, 59.78], [-0.45, -1.27, 58.6], [-10.33, -13.96, 58.29], [-7.41, -0.51, 57.2], [-7.0, -13.28, 56.79], [-13.72, -12.7, 56.22], [-5.47, -3.41, 55.77], [-6.43, -0.98, 54.68], [-5.89, -13.73, 54.44], [-2.65, -0.39, 53.21], [-13.03, -12.94, 52.18], [-15.02, -14.33, 50.95], [-5.37, -1.28, 50.75], [-11.52, -13.61, 49.66], [-5.84, -11.67, 49.33], [-13.89, -14.75, 48.6], [-4.29, -1.77, 48.26], [-10.44, -14.1, 47.17], [-4.7, -12.11, 46.97], [-6.67, -13.5, 45.74], [-7.93, -0.26, 44.71], [-9.92, -1.66, 43.48], [-9.39, -14.39, 43.28], [-6.42, -0.93, 42.19], [-5.95, -13.73, 41.86], [-12.7, -13.12, 41.13], [-3.1, -0.15, 40.79], [-5.34, -1.42, 39.69], [-15.23, -14.17, 39.5], [-1.58, -0.83, 38.27], [-11.95, -13.37, 37.24], [-13.95, -14.74, 36.09], [-4.05, -1.76, 35.44], [-10.44, -13.99, 34.63], [-4.86, -11.95, 34.08], [-7.68, -0.36, 33.7], [-7.31, -13.1, 33.03], [-9.57, -14.36, 32.06], [-14.46, -12.19, 31.61], [-6.2, -13.4, 30.37], [-12.77, -10.95, 59.78], [-4.36, -12.32, 58.6], [-9.03, -10.28, 58.29], [-11.32, -11.57, 57.2], [-5.7, -9.59, 56.79], [-12.42, -9.02, 56.22], [-9.38, -14.46, 55.77], [-10.34, -12.03, 54.68], [-4.59, -10.05, 54.44], [-6.56, -11.44, 53.21], [-11.73, -9.26, 52.18], [-13.72, -10.65, 50.95], [-9.28, -12.33, 50.75], [-10.22, -9.92, 49.66], [-4.53, -7.99, 49.33], [-12.58, -11.06, 48.6], [-8.2, -12.82, 48.26], [-9.13, -10.41, 47.17], [-3.4, -8.42, 46.97], [-5.37, -9.82, 45.74], [-11.84, -11.31, 44.71], [-13.83, -12.71, 43.48], [-8.09, -10.71, 43.28], [-10.33, -11.98, 42.19], [-4.65, -10.05, 41.86], [-11.39, -9.44, 41.13], [-7.01, -11.2, 40.79], [-9.25, -12.47, 39.69], [-13.93, -10.48, 39.5], [-5.48, -11.88, 38.27], [-10.65, -9.69, 37.24], [-12.7, -11.07, 36.06], [-8.21, -12.76, 35.73], [-9.21, -10.37, 34.77], [-3.59, -8.15, 34.19], [-11.56, -11.49, 33.73], [-5.97, -9.41, 33.28], [-8.34, -10.66, 32.15], [-12.29, -8.2, 32.23], [-4.83, -9.86, 30.7]], "largest_force_eV_per_A": 0.063}, "notes_on_the_results": {"warnings": ["Sr₃BiN's bare levels, and so the dipole, are those of its partly filled plane, and may be far from a real surface's. So may the line-up, where the crystals hardly bond.", "The joined cell has rearranged, moving an atom of Te in As₂Te₃ by 1.4 Å, and another search could end elsewhere.", "The comparison with measurements had no search of the whole zone, and took every spin–orbit shift from r²SCAN, so it doesn't test how the edges of Sr₃BiN and As₂Te₃ are found here."], "why_null": "Values of valence_offset_eV, conduction_offset_eV, interface_dipole_eV and alignment that aren't known to be sound are left out."}, "run_times": ["structure search with the learned potential PET-MAD and D3 (280 atoms): 471 s on 16 vCPUs (AMD EPYC).", "r²SCAN+rVV10 potentials and edges of a bulk crystal in our DFT code, 2 runs (5 to 10 atoms): 5 to 6 s each on 16 vCPUs (AMD EPYC).", "HSE06 band edges of a bulk crystal in our DFT code, 2 runs (5 to 10 atoms): 6 to 19 s each on 16 vCPUs (AMD EPYC).", "r²SCAN+rVV10 relaxation of a slab in our DFT code (280 atoms): 3,067 s on 60 vCPUs (AMD EPYC).", "r²SCAN+rVV10 single point of a slab in our DFT code (280 atoms): 455 s on 60 vCPUs (AMD EPYC).", "r²SCAN+rVV10 relaxation of a slab in our DFT code, 2 runs (120 to 160 atoms): 202 to 427 s each on 16 vCPUs (AMD EPYC, Intel Xeon).", "r²SCAN+rVV10 single point of a slab in our DFT code, 2 runs (120 to 160 atoms): 146 to 161 s each on 16 vCPUs (AMD EPYC, Intel Xeon).", "r²SCAN+rVV10 relaxation of a slab in our DFT code, with no result as it stopped with an error, 2 runs: 753 to 1,732 s each on 16 vCPUs (AMD EPYC, Intel Xeon).", "r²SCAN+rVV10 single point of a slab in our DFT code, with no result as it stopped with an error, 2 runs: 811 to 1,134 s each on 16 vCPUs (AMD EPYC).", "HSE06 band edges of Sr₃BiN, at listed points and over the zone, in our DFT code (5 atoms): 8 s on 16 vCPUs (AMD EPYC).", "HSE06 band edges of Sr₃BiN over the zone, without and with spin–orbit coupling, each started from r²SCAN, in our DFT code (5 atoms): 65 s on 16 vCPUs (Intel Xeon).", "HSE06 band edges of As₂Te₃, at listed points and over the zone, in our DFT code (10 atoms): 22 s on 16 vCPUs (AMD EPYC).", "HSE06 band edges of As₂Te₃ over the zone, without and with spin–orbit coupling, each started from r²SCAN, in our DFT code (10 atoms): 510 s on 16 vCPUs (Intel Xeon)."]}